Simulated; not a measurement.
{"series": "added HF, on a rearranged form of amorphous Ta₂O₅ with OH", "what_changes": "the coverage", "about": "These values are gathered from the members' own records, and the series may have further members that aren't given here. A pair of members is compared in the methods that have both. The methods disagree on it if two put it in opposite orders, each by more than any stated margin, and it's otherwise too close to tell if one is within that margin. Signs are counted likewise. A percentage is null where the mean size is within the margin. Agreement between methods doesn't show that they're right.", "quantities": [{"quantity": "the mean energy of HF(g) → HF(surface, split or whole), in eV", "methods_and_checks": ["r²SCAN+rVV10, on the lowest structures that a search on learned potentials and DFT's relaxations found. A mean or a change counts from the starting surface. RPBE, rev-vdW-DF2 and HSE06 are single points on the r²SCAN+rVV10 structures and lattice, and of those only rev-vdW-DF2 has dispersion. The cell keeps the untreated lattice, so a modified layer can be strained. Energies have no zero-point, thermal or spin–orbit terms, and none is a barrier. These values haven't been checked against measurements. The starting surface is a rearranged form, which a search with nothing added found below the surface as it was first made."], "members": [{"member": "0.8 per nm²", "note": "The added atoms lie on the surface, and break none of its back bonds. Still whole: 0 of the 1 HF. Formed, and still on the surface: 1 H₂O (1 bonded to an atom of the surface).", "r²SCAN+rVV10": -1.41, "RPBE": -0.88, "rev-vdW-DF2": -1.25, "HSE06": -1.15}, {"member": "1.6 per nm²", "note": "The added atoms lie on the surface, and break none of its back bonds. Still whole: 0 of the 2 HF. Formed, and still on the surface: 2 H₂O (1 bonded to an atom of the surface).", "r²SCAN+rVV10": -1.32, "RPBE": -0.9, "rev-vdW-DF2": -1.19, "HSE06": -1.11}, {"member": "3.1 per nm²", "note": "Back bonds broken in the cell: 3. Added atoms that lie beneath a neighbour, other than H on N, O or a halogen: 0. Atoms other than H, N, O, S and halogens that lie over 1.2 Å from the starting places that they best match: 1 Ta (up to 2.4 Å; 1 lifted by over 1.5 Å, and at most 1.7). Still whole: 0 of the 4 HF. New bonds among the surface's own atoms: 3 Ta–O. These changes count from the rearranged start. Of the back bonds of the surface as it was first made it breaks fewer (none), so some may only undo that rearrangement. New bonds to the starting surface's terminal groups aren't counted, though those can take part. Formed, and still on the surface: 3 H₂O (1 bonded to an atom of the surface).", "r²SCAN+rVV10": -1.33, "RPBE": -0.99, "rev-vdW-DF2": -1.21, "HSE06": -1.2}, {"member": "4.7 per nm²", "note": "Back bonds broken in the cell: 4. Added atoms that lie beneath a neighbour, other than H on N, O or a halogen: 0. Atoms other than H, N, O, S and halogens that lie over 1.2 Å from the starting places that they best match: 1 Ta (up to 2.4 Å; 1 lifted by over 1.5 Å, and at most 1.7). Still whole: 0 of the 6 HF. New bonds among the surface's own atoms: 1 Ta–O. These changes count from the rearranged start. Of the back bonds of the surface as it was first made it breaks fewer (1), so some may only undo that rearrangement. New bonds to the starting surface's terminal groups aren't counted, though those can take part. Formed, and still on the surface: 4 H₂O (1 bonded to an atom of the surface).", "r²SCAN+rVV10": -1.2, "RPBE": -0.87, "rev-vdW-DF2": -1.08, "HSE06": -1.06}, {"member": "6.3 per nm²", "note": "Back bonds broken in the cell: 6. Added atoms that lie beneath a neighbour, other than H on N, O or a halogen: 0. Atoms other than H, N, O, S and halogens that lie over 1.2 Å from the starting places that they best match: 1 Ta (up to 2.3 Å; 1 lifted by over 1.5 Å, and at most 1.8). Still whole: 0 of the 8 HF. New bonds among the surface's own atoms: 2 Ta–O. These changes count from the rearranged start. Of the back bonds of the surface as it was first made it breaks fewer (4), so some may only undo that rearrangement. New bonds to the starting surface's terminal groups aren't counted, though those can take part. Formed, and still on the surface: 3 H₂O and 1 H₃O⁺.", "r²SCAN+rVV10": -1.18, "RPBE": -0.81, "rev-vdW-DF2": -1.06, "HSE06": -1.01}], "agreement": {"margin": 0.03, "all methods": {"on_each_member's_sign": {"agree": 5, "disagree": 0}, "on_each_pair's_order": {"agree": 4, "disagree": 1, "too_close_to_tell": 5}}, "RPBE against r²SCAN+rVV10": {"on_each_member's_sign": {"agree": 5, "disagree": 0}, "on_each_pair's_order": {"agree": 4, "disagree": 1, "too_close_to_tell": 5}, "mean_difference": 0.398, "mean_absolute_difference_as_percent_of_the_mean_size": 30.9, "mean_absolute_difference_in_changes_between_members_as_percent_of_their_mean_size": 81.4}, "rev-vdW-DF2 against r²SCAN+rVV10": {"on_each_member's_sign": {"agree": 5, "disagree": 0}, "on_each_pair's_order": {"agree": 8, "disagree": 0, "too_close_to_tell": 2}, "mean_difference": 0.13, "mean_absolute_difference_as_percent_of_the_mean_size": 10.1, "mean_absolute_difference_in_changes_between_members_as_percent_of_their_mean_size": 15.3}, "HSE06 against r²SCAN+rVV10": {"on_each_member's_sign": {"agree": 5, "disagree": 0}, "on_each_pair's_order": {"agree": 7, "disagree": 1, "too_close_to_tell": 2}, "mean_difference": 0.182, "mean_absolute_difference_as_percent_of_the_mean_size": 14.1, "mean_absolute_difference_in_changes_between_members_as_percent_of_their_mean_size": 55.9}}}, {"quantity": "the rise of the vacuum level over the slab's inside, in eV", "methods_and_checks": [{"for": ["0.8 per nm²", "1.6 per nm²"], "about": "r²SCAN+rVV10, on the lowest structures that a search on learned potentials and DFT's relaxations found. A mean or a change counts from the starting surface. RPBE, rev-vdW-DF2 and HSE06 are single points on the r²SCAN+rVV10 structures and lattice, and of those only rev-vdW-DF2 has dispersion. The cell keeps the untreated lattice, so a modified layer can be strained. Energies have no zero-point, thermal or spin–orbit terms, and none is a barrier. These values haven't been checked against measurements. The starting surface is a rearranged form, which a search with nothing added found below the surface as it was first made."}, {"for": ["3.1 per nm²", "4.7 per nm²", "6.3 per nm²"], "about": "r²SCAN+rVV10, on the lowest structures that a search on learned potentials and DFT's relaxations found. A mean or a change counts from the starting surface. RPBE, rev-vdW-DF2 and HSE06 are single points on the r²SCAN+rVV10 structures and lattice, and of those only rev-vdW-DF2 has dispersion. The cell keeps the untreated lattice, so a modified layer can be strained. Energies have no zero-point, thermal or spin–orbit terms, and none is a barrier. These values haven't been checked against measurements. The starting surface is a rearranged form, which a search with nothing added found below the surface as it was first made. A rebuilt layer's shift of levels depends on the structure that its search ended in, which all the methods share. In 76 such layers a second search moved it by a mean 22% (0.24 eV) in r²SCAN+rVV10, and by up to 2 eV, with a change of sign. It moved 78 plain overlayers' shifts by a mean 4%, and seven of those by 0.05 to 0.5 eV."}], "members": [{"member": "0.8 per nm²", "r²SCAN+rVV10": -0.02, "RPBE": -0.02, "rev-vdW-DF2": -0.02, "HSE06": -0.03}, {"member": "1.6 per nm²", "r²SCAN+rVV10": 0.3, "RPBE": 0.3, "rev-vdW-DF2": 0.3, "HSE06": 0.29}, {"member": "3.1 per nm²", "r²SCAN+rVV10": 0.08, "RPBE": 0.1, "rev-vdW-DF2": 0.1, "HSE06": 0.05}, {"member": "4.7 per nm²", "r²SCAN+rVV10": 0.59, "RPBE": 0.6, "rev-vdW-DF2": 0.6, "HSE06": 0.58}, {"member": "6.3 per nm²", "r²SCAN+rVV10": 0.31, "RPBE": 0.3, "rev-vdW-DF2": 0.31, "HSE06": 0.31}], "agreement": {"margin": 0.03, "all methods": {"on_each_member's_sign": {"agree": 4, "disagree": 0, "too_close_to_tell": 1}, "on_each_pair's_order": {"agree": 9, "disagree": 0, "too_close_to_tell": 1}}, "RPBE against r²SCAN+rVV10": {"on_each_member's_sign": {"agree": 4, "disagree": 0, "too_close_to_tell": 1}, "on_each_pair's_order": {"agree": 9, "disagree": 0, "too_close_to_tell": 1}, "mean_difference": 0.004, "mean_absolute_difference_as_percent_of_the_mean_size": 3.1, "mean_absolute_difference_in_changes_between_members_as_percent_of_their_mean_size": 4.8}, "rev-vdW-DF2 against r²SCAN+rVV10": {"on_each_member's_sign": {"agree": 4, "disagree": 0, "too_close_to_tell": 1}, "on_each_pair's_order": {"agree": 9, "disagree": 0, "too_close_to_tell": 1}, "mean_difference": 0.006, "mean_absolute_difference_as_percent_of_the_mean_size": 2.3, "mean_absolute_difference_in_changes_between_members_as_percent_of_their_mean_size": 3.4}, "HSE06 against r²SCAN+rVV10": {"on_each_member's_sign": {"agree": 4, "disagree": 0, "too_close_to_tell": 1}, "on_each_pair's_order": {"agree": 9, "disagree": 0, "too_close_to_tell": 1}, "mean_difference": -0.012, "mean_absolute_difference_as_percent_of_the_mean_size": 4.6, "mean_absolute_difference_in_changes_between_members_as_percent_of_their_mean_size": 4.1}}}, {"quantity": "the energy to take off H₂O(g), in eV", "methods_and_checks": ["r²SCAN+rVV10. Each value is one local removal from the lowest structure that a search found, with ligands from within 5 Å. What stays behind was only relaxed, so a value is an upper bound, and can jump by several eV between members with the atom that was within reach and how well its hole heals. All the methods share those structures, so their agreement doesn't make such a jump a trend in etching. None has been checked against a measurement. RPBE, rev-vdW-DF2 and HSE06 are single points on the r²SCAN+rVV10 structures and lattice, and of those only rev-vdW-DF2 has dispersion. The cell keeps the untreated lattice, so a modified layer can be strained. Energies have no zero-point, thermal or spin–orbit terms, and none is a barrier."], "members": [{"member": "0.8 per nm²", "note": "Bonds cut: 1 Ta–O. It had 2 of its 2 ligands already.", "r²SCAN+rVV10": 0.91, "RPBE": 0.32, "rev-vdW-DF2": 0.76, "HSE06": 0.65}, {"member": "1.6 per nm²", "note": "Bonds cut: none. It had 2 of its 2 ligands already.", "r²SCAN+rVV10": 0.88, "RPBE": 0.47, "rev-vdW-DF2": 0.82, "HSE06": 0.71}, {"member": "3.1 per nm²", "note": "Bonds cut: none. It had 2 of its 2 ligands already.", "r²SCAN+rVV10": 0.92, "RPBE": 0.47, "rev-vdW-DF2": 0.83, "HSE06": 0.72}, {"member": "4.7 per nm²", "note": "Bonds cut: none. It had 2 of its 2 ligands already.", "r²SCAN+rVV10": 0.77, "RPBE": 0.28, "rev-vdW-DF2": 0.68, "HSE06": 0.55}, {"member": "6.3 per nm²", "note": "Bonds cut: none. It had 2 of its 2 ligands already.", "r²SCAN+rVV10": 0.94, "RPBE": 0.4, "rev-vdW-DF2": 0.87, "HSE06": 0.67}], "agreement": {"margin": 0.03, "all methods": {"on_each_member's_sign": {"agree": 5, "disagree": 0}, "on_each_pair's_order": {"agree": 4, "disagree": 2, "too_close_to_tell": 4}}, "RPBE against r²SCAN+rVV10": {"on_each_member's_sign": {"agree": 5, "disagree": 0}, "on_each_pair's_order": {"agree": 4, "disagree": 1, "too_close_to_tell": 5}, "mean_difference": -0.496, "mean_absolute_difference_as_percent_of_the_mean_size": 56.1, "mean_absolute_difference_in_changes_between_members_as_percent_of_their_mean_size": 118.4}, "rev-vdW-DF2 against r²SCAN+rVV10": {"on_each_member's_sign": {"agree": 5, "disagree": 0}, "on_each_pair's_order": {"agree": 5, "disagree": 0, "too_close_to_tell": 5}, "mean_difference": -0.092, "mean_absolute_difference_as_percent_of_the_mean_size": 10.4, "mean_absolute_difference_in_changes_between_members_as_percent_of_their_mean_size": 52.6}, "HSE06 against r²SCAN+rVV10": {"on_each_member's_sign": {"agree": 5, "disagree": 0}, "on_each_pair's_order": {"agree": 4, "disagree": 1, "too_close_to_tell": 5}, "mean_difference": -0.224, "mean_absolute_difference_as_percent_of_the_mean_size": 25.3, "mean_absolute_difference_in_changes_between_members_as_percent_of_their_mean_size": 68.4}}}, {"quantity": "the energy to take off TaF₅(g), in eV", "methods_and_checks": ["r²SCAN+rVV10. Each value is one local removal from the lowest structure that a search found, with ligands from within 5 Å. What stays behind was only relaxed, so a value is an upper bound, and can jump by several eV between members with the atom that was within reach and how well its hole heals. All the methods share those structures, so their agreement doesn't make such a jump a trend in etching. None has been checked against a measurement. RPBE, rev-vdW-DF2 and HSE06 are single points on the r²SCAN+rVV10 structures and lattice, and of those only rev-vdW-DF2 has dispersion. The cell keeps the untreated lattice, so a modified layer can be strained. Energies have no zero-point, thermal or spin–orbit terms, and none is a barrier."], "members": [{"member": "4.7 per nm²", "note": "Bonds cut: 4 Ta–O and 3 Ta–F. It had 2 of its 5 ligands, and took 3 from other atoms.", "r²SCAN+rVV10": 4.89, "RPBE": 2.99, "rev-vdW-DF2": 4.31, "HSE06": 4.18}, {"member": "6.3 per nm²", "note": "Bonds cut: 4 Ta–O and 3 Ta–F. It had 2 of its 5 ligands, and took 3 from other atoms.", "r²SCAN+rVV10": 5.85, "RPBE": 3.78, "rev-vdW-DF2": 5.12, "HSE06": 5.05}], "agreement": {"margin": 0.03, "all methods": {"on_each_member's_sign": {"agree": 2, "disagree": 0}, "on_each_pair's_order": {"agree": 1, "disagree": 0}}, "RPBE against r²SCAN+rVV10": {"on_each_member's_sign": {"agree": 2, "disagree": 0}, "on_each_pair's_order": {"agree": 1, "disagree": 0}, "mean_difference": -1.98, "mean_absolute_difference_as_percent_of_the_mean_size": 37.0, "mean_absolute_difference_in_changes_between_members_as_percent_of_their_mean_size": 17.7}, "rev-vdW-DF2 against r²SCAN+rVV10": {"on_each_member's_sign": {"agree": 2, "disagree": 0}, "on_each_pair's_order": {"agree": 1, "disagree": 0}, "mean_difference": -0.655, "mean_absolute_difference_as_percent_of_the_mean_size": 12.2, "mean_absolute_difference_in_changes_between_members_as_percent_of_their_mean_size": 15.6}, "HSE06 against r²SCAN+rVV10": {"on_each_member's_sign": {"agree": 2, "disagree": 0}, "on_each_pair's_order": {"agree": 1, "disagree": 0}, "mean_difference": -0.755, "mean_absolute_difference_as_percent_of_the_mean_size": 14.1, "mean_absolute_difference_in_changes_between_members_as_percent_of_their_mean_size": 9.4}}}]}